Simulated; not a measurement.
{"material": "Fm-3m TaC(100) on Pnma SrIn₂O₄(001)", "family": "metals on semiconductors and insulators", "design": {"substrate": "SrIn2O4", "film": "TaC", "fit": 1}, "method": "One abrupt interface between two stoichiometric slabs in vacuum, at 0 K, with the film strained to the substrate. Indices are on the axes of each space group's standard setting. Each crystal was relaxed beforehand in r²SCAN+rVV10 in VASP. The learned potential PET-MAD ranked its faces and endings, and with D3 chose the arrangement, and but for magnetic metals and some other magnets set the film's thinning and inner displacements and each slab's far face, which DFT holds as they are. r²SCAN+rVV10 in our DFT code (PAW, 480 eV, dipole correction) relaxed up to 6 Å on each side of the interface, and the same atoms of each slab alone, for up to three pairs of endings. The values are those of the pair with the highest work of separation less the cost of its two cuts, which is the potential's less what the bare slabs gain in DFT. Band edges are those of the unstrained bulk crystals in HSE06, plus any spin–orbit shift from r²SCAN in VASP, lined up by the atoms' potentials in each slab's middle, and followed to the interface along any field there.", "check_against_measurements": {"summary": "The barriers were compared with published measurements on 249 pairs, whatever face was measured and with a pair's two barriers related by its measured gap, and were 0.45 eV off for electrons and 0.53 for holes (root mean square), with the largest misses on wide gaps. Their differences between two substrates under one metal beat predicting none, though for electrons only narrowly without the gaps of over 5 eV, but those between two metals on one substrate didn't: they were 0.44 eV off against 0.38, though 70% of those measured at 0.2 eV or more had the right sign. The works were compared with those of 62 pairs, mostly from liquid drops on ceramics or glass and then raised by 28% (the median by which the solid metals' calculated surface energies exceed their liquids' measured surface tensions), and were 0.76 J/m² too high on average, most of all on nitrides, SiC and diamond, and their differences were worse than predicting none (1.04 against 0.54 J/m²). The dipole is unchecked. Where two metals' barriers were calculated to differ by 0.65 eV or more, the measured difference was typically a third of that, so a ranking of metals is the calculation's, and may not hold in real contacts. The 25 electron barriers that were calculated at 0.6 eV or less, with 1.5 eV or more for holes, were 0.5 eV too low on average. About a fifth of the library was added after this comparison: most of its magnets, ordered alloys and semimetals, every crystal of over 24 atoms, and those with Pr, Nd or a noble gas. Eleven electron barriers with those metals, seven of them Cr's, were then 0.77 eV off, or 0.43 without Cr on BN, which was 2.2 eV too low. Three more were stopped unfinished.", "properties": {"electron barrier": {"bar": "missed, with an error in a change of substrate of 0.63 eV, against a bar of 0.40 and 1.31 for predicting no change", "least_change_taken_as_resolved": "0.65 eV"}, "hole barrier": {"bar": "missed, with an error in a change of substrate of 0.80 eV, against a bar of 0.40 and 1.71 for predicting no change", "least_change_taken_as_resolved": "0.8 eV"}}, "failed": {"a barrier's change between two metals on one substrate": "an error of 0.44 eV, against a bar of 0.40 and 0.38 for predicting no change", "work of separation": "an error in a change of 1.04 J/m², against a bar of 0.45 and 0.54 for predicting no change"}}, "warnings": ["Only those faces of SrIn₂O₄ that have small cells were tried, so it may have one of lower energy.", "Nothing tests how far the two crystals would react in time, or whether this interface could be grown. Other faces, endings or oxygen contents can give very different values."], "caution": "Some of these results are doubtful; see the notes after them.", "substrate": {"formula": "SrIn2O4", "space_group": "Pnma", "lattice_lengths_A": [9.829, 3.275, 11.516], "face": "(001)", "cells_in_the_ending": 1, "outer_planes_before_relaxing": "O, SrO at 0.7 Å, In₂ at 1.3 Å, O at 1.6 Å", "on_the_relaxed_bare_face": "each element's outermost atom lies at a depth of 0.0 Å for O, 0.7 Å for Sr and 1.0 Å for In", "hse06_gap_eV": 3.49, "r2scan_rvv10_gap_without_spin_orbit_coupling_eV": 2.58, "spin_orbit_coupling_included": true, "bare_ionisation_energy_eV": 6.8, "bare_electron_affinity_eV": 3.31}, "film": {"formula": "TaC", "space_group": "Fm-3m", "lattice_lengths_A": [4.455, 4.455, 4.455], "face": "(100)", "cells_in_the_ending": 1, "outer_planes_before_relaxing": "TaC, TaC at 2.2 Å", "on_the_relaxed_bare_face": "each element's outermost atom lies at a depth of 0.0 Å for C and 0.2 Å for Ta", "note": "The lattice lengths are the unstrained crystal's, and the bare levels the strained film's.", "bare_work_function_eV": 3.78}, "fit": "3 cells of TaC(100) on 1 of SrIn₂O₄(001), with [011] along [010], in 32.2 Å² and 92 atoms; the film is strained by +4.0% and +4.0% in the plane and −1.0% along its normal", "values": {"electron_barrier_eV": -0.08, "hole_barrier_eV": 3.57, "work_of_separation_J_per_m2": 1.75, "shortest_distance_across_A": 2.06, "interface_dipole_eV": 0.55}, "standard_errors": {"electron_barrier_eV": 0.2, "hole_barrier_eV": 0.2, "interface_dipole_eV": 0.2}, "definitions": {"electron_barrier_eV": "The substrate's conduction edge less the Fermi level.", "hole_barrier_eV": "The Fermi level less the substrate's valence edge.", "work_of_separation_J_per_m2": "The energy to part the interface into two relaxed slabs, with the film still strained.", "shortest_distance_across_A": "The shortest distance between an atom of the substrate and one of the film.", "interface_dipole_eV": "How far joining raises the film's levels against the substrate's, from where a common vacuum level puts them.", "standard_errors": "Rough allowances for tied endings, a field in a slab, charge in r²SCAN's bands or a semimetal's gap on the k-mesh. They aren't statistical, and leave out the method's own error."}, "search": ["the learned potential PET-MAD, with D3's dispersion, relaxed 32 placings, and has a work of separation of 1.75 J/m² for this one", "SrIn₂O₄ ends, before relaxing and in one cell of its face, in O, SrO at 0.7 Å, In₂ at 1.3 Å, O at 1.6 Å", "TaC ends, before relaxing and in one cell of its face, in TaC, TaC at 2.2 Å"], "other_endings": [], "bonding": "shortest distance across 2.06 Å (Ta–O, the film's atom first); contacts within 1.17 times their covalent radii and 0.7 Å of both atoms' shortest: Ta–O 6.2 per nm² at 2.06–2.35 Å, C–Sr 3.1 per nm² at 2.76 Å, Ta–Sr 3.1 per nm² at 3.39 Å", "structure": {"cell_A": [[3.275, 0.0, 0.0], [0.0, 9.829, 0.0], [0.0, 0.0, 48.0]], "symbols": "O O Sr In In O O O O In In Sr O O O O Sr In In O O O O In In Sr O O O O Sr In In O O O O In In Sr O O O O Sr In In O O O O In In Sr O O Ta C Ta C Ta C Ta C Ta C Ta C Ta C Ta C Ta C Ta C Ta C Ta C Ta C Ta C Ta C Ta C Ta C Ta C", "substrate_atoms": 56, "positions_from_the_learned_potential_A": [[0.82, 9.71, 6.57], [2.46, 2.83, 7.18], [0.82, 7.48, 7.32], [0.82, 4.0, 7.68], [2.46, 0.72, 7.56], [2.45, 5.59, 7.77], [2.46, 8.48, 8.78], [0.82, 1.16, 9.17], [0.82, 4.18, 9.78], [0.82, 9.05, 10.15], [2.46, 5.62, 10.15], [2.46, 2.37, 10.62], [0.82, 6.92, 10.8], [2.46, 9.59, 11.44], [2.46, 4.69, 12.15], [0.82, 2.03, 12.73], [2.46, 7.31, 12.89], [2.46, 0.69, 13.37], [0.82, 4.12, 13.43], [0.82, 9.04, 13.79], [0.82, 6.11, 14.41], [2.46, 3.72, 14.89], [2.46, 0.79, 15.51], [2.46, 5.71, 15.88], [0.82, 9.14, 15.93], [0.82, 2.51, 16.41], [2.46, 7.8, 16.58], [0.82, 5.13, 17.15], [0.82, 0.22, 17.91], [2.46, 2.88, 18.48], [0.82, 7.43, 18.65], [0.82, 4.23, 19.13], [2.46, 0.8, 19.18], [2.46, 5.71, 19.55], [2.46, 8.64, 20.17], [0.82, 1.19, 20.65], [0.82, 4.12, 21.27], [0.82, 9.03, 21.63], [2.46, 5.6, 21.69], [2.46, 2.4, 22.17], [0.82, 6.95, 22.33], [2.46, 9.61, 22.91], [2.5, 4.71, 23.64], [0.8, 1.99, 24.33], [2.46, 7.34, 24.37], [2.4, 0.65, 24.93], [0.88, 4.14, 24.86], [0.73, 9.06, 25.43], [0.91, 6.13, 25.89], [2.53, 3.72, 26.25], [2.32, 0.71, 27.24], [2.71, 5.72, 27.35], [0.6, 9.06, 27.63], [0.77, 2.54, 27.65], [2.2, 7.71, 28.14], [1.22, 4.76, 28.39], [0.15, 9.43, 41.23], [1.78, 7.79, 41.43], [1.78, 1.23, 39.12], [0.14, 9.43, 39.19], [0.14, 9.43, 36.97], [1.78, 1.23, 36.97], [1.78, 1.23, 34.74], [0.15, 9.43, 34.76], [0.2, 9.32, 32.57], [1.8, 1.23, 32.55], [1.85, 1.21, 30.56], [0.22, 9.45, 30.22], [0.15, 6.15, 41.23], [1.78, 4.51, 41.43], [1.78, 7.79, 39.12], [0.14, 6.15, 39.19], [0.14, 6.15, 36.97], [1.78, 7.79, 36.97], [1.8, 7.82, 34.74], [0.14, 6.15, 34.8], [0.12, 6.15, 32.62], [1.8, 7.78, 32.53], [1.94, 7.8, 30.4], [0.11, 6.18, 30.38], [0.15, 2.88, 41.23], [1.78, 1.23, 41.43], [1.78, 4.51, 39.12], [0.14, 2.87, 39.19], [0.14, 2.87, 36.97], [1.78, 4.51, 36.97], [1.76, 4.48, 34.76], [0.13, 2.86, 34.77], [0.09, 2.99, 32.59], [1.75, 4.54, 32.56], [1.56, 4.55, 30.4], [0.09, 2.84, 30.3]], "relaxed_positions_A": [[0.82, 9.71, 6.57], [2.46, 2.83, 7.18], [0.82, 7.48, 7.32], [0.82, 4.0, 7.68], [2.46, 0.72, 7.56], [2.45, 5.59, 7.77], [2.46, 8.48, 8.78], [0.82, 1.16, 9.17], [0.82, 4.18, 9.78], [0.82, 9.05, 10.15], [2.46, 5.62, 10.15], [2.46, 2.37, 10.62], [0.82, 6.92, 10.8], [2.46, 9.59, 11.44], [2.46, 4.69, 12.15], [0.82, 2.03, 12.73], [2.46, 7.31, 12.89], [2.46, 0.69, 13.37], [0.82, 4.12, 13.43], [0.82, 9.04, 13.79], [0.82, 6.11, 14.41], [2.46, 3.72, 14.89], [2.46, 0.79, 15.51], [2.46, 5.71, 15.88], [0.82, 9.14, 15.93], [0.82, 2.51, 16.41], [2.46, 7.8, 16.58], [0.82, 5.13, 17.15], [0.82, 0.22, 17.91], [2.46, 2.88, 18.48], [0.82, 7.43, 18.65], [0.82, 4.23, 19.13], [2.46, 0.8, 19.18], [2.46, 5.71, 19.55], [2.46, 8.64, 20.17], [0.82, 1.19, 20.65], [0.82, 4.12, 21.27], [0.82, 9.03, 21.63], [2.46, 5.6, 21.69], [2.46, 2.4, 22.17], [0.82, 6.95, 22.33], [2.46, 9.61, 22.91], [2.5, 4.7, 23.61], [0.81, 2.0, 24.29], [2.46, 7.35, 24.39], [2.4, 0.66, 24.93], [0.88, 4.15, 24.86], [0.74, 9.07, 25.41], [0.9, 6.13, 25.86], [2.53, 3.72, 26.23], [2.34, 0.73, 27.2], [2.74, 5.74, 27.36], [0.62, 9.07, 27.62], [0.77, 2.55, 27.65], [2.22, 7.73, 28.09], [1.22, 4.78, 28.38], [0.13, 9.43, 41.22], [1.77, 7.79, 41.42], [1.77, 1.24, 39.12], [0.13, 9.43, 39.19], [0.13, 9.43, 36.96], [1.77, 1.24, 36.96], [1.82, 1.21, 34.72], [0.16, 9.43, 34.78], [0.19, 9.36, 32.6], [1.79, 1.23, 32.56], [1.86, 1.18, 30.55], [0.23, 9.43, 30.22], [0.13, 6.15, 41.22], [1.77, 4.51, 41.42], [1.77, 7.79, 39.12], [0.13, 6.15, 39.19], [0.13, 6.15, 36.96], [1.77, 7.79, 36.96], [1.78, 7.84, 34.73], [0.12, 6.16, 34.8], [0.11, 6.12, 32.62], [1.8, 7.77, 32.56], [1.98, 7.82, 30.43], [0.09, 6.18, 30.42], [0.13, 2.88, 41.22], [1.77, 1.24, 41.42], [1.77, 4.51, 39.12], [0.13, 2.87, 39.19], [0.13, 2.87, 36.96], [1.77, 4.51, 36.96], [1.7, 4.48, 34.76], [0.12, 2.86, 34.78], [0.05, 2.98, 32.6], [1.72, 4.53, 32.58], [1.48, 4.52, 30.41], [0.09, 2.84, 30.32]], "largest_force_eV_per_A": 0.059}, "notes_on_the_results": {"known_limit": "Against measurements of liquid metals on crystals with a gap, this method's works of separation did worse than predicting no change. They are those of ideal, clean faces, and can be many times the measured ones, above all on diamond, SiC and nitrides. ", "warnings": ["The Fermi level has reached r²SCAN's own conduction band, whose carriers hold it back, so the barriers are less sure. The edges are read just behind the relaxed atoms.", "A negative barrier's size isn't reliable, since the edges were corrected after the charge had settled, and the k-mesh misses the band's extremum. It means that there is little or no barrier, and that the other is about the gap."]}, "run_times": ["structure search with the learned potential PET-MAD and D3 (92 atoms): 219 s on 16 vCPUs (AMD EPYC).", "r²SCAN+rVV10 potentials and edges of a bulk crystal in our DFT code (28 atoms): 10 s on 16 vCPUs (AMD EPYC).", "HSE06 band edges of a bulk crystal in our DFT code (28 atoms): 8 s on 60 vCPUs (AMD EPYC).", "r²SCAN+rVV10 relaxation of a slab in our DFT code, 3 runs (36 to 92 atoms): 35 to 279 s each on 16 vCPUs (Intel Xeon).", "r²SCAN+rVV10 single point of a slab in our DFT code, 3 runs (36 to 92 atoms): 34 to 221 s each on 16 vCPUs (Intel Xeon)."]}